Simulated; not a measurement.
{"material": "Cmce Bi₂TeO₆(010) on I-42d ZnGeP₂(100)", "family": "junctions of semiconductors and insulators", "design": {"substrate": "ZnGeP2", "film": "Bi2TeO6", "fit": 1}, "method": "One abrupt interface between two stoichiometric slabs in vacuum, at 0 K, with the film strained to the substrate. Indices are on the axes of each space group's standard setting. Each crystal was relaxed beforehand in r²SCAN+rVV10 in VASP. The learned potential PET-MAD ranked its faces and endings, and with D3 chose the arrangement, and but for magnetic metals and some other magnets set the film's thinning and inner displacements and each slab's far face, which DFT holds as they are. r²SCAN+rVV10 in our DFT code (PAW, 480 eV, dipole correction) relaxed up to 6 Å on each side of the interface, and the same atoms of each slab alone, for up to three pairs of endings. The values are those of the pair with the highest work of separation less the cost of its two cuts, which is the potential's less what the bare slabs gain in DFT. Band edges are those of the unstrained bulk crystals in HSE06, plus any spin–orbit shift from r²SCAN in VASP, lined up by the atoms' potentials in each slab's middle, and followed to the interface along any field there.", "check_against_measurements": {"summary": "The valence offsets were compared with published measurements on 103 pairs, whatever face was measured, and the conduction offsets on 40, many of them derived from measured gaps. They were 0.91 and 0.93 eV off (root mean square). Half of the valence offsets were within 0.38 eV, but 19 missed by over 1 eV, and the worst by 3.9 eV. Sorted afterwards, those with a face that is said to be made neutral by a partly filled plane, or with a warning of a field, did no better than predicting no change, and those with a gap of over 6 eV were about 1.2 eV off. The work and the dipole are unchecked. About a fifth of the library was added after this comparison: most of its magnets, ordered alloys and semimetals, every crystal of over 24 atoms, and those with Pr, Nd or a noble gas.", "properties": {"valence offset": {"bar": "missed, with a mean error in a change of 0.92 eV, against a bar of 0.35 and 1.76 for predicting no change", "least_change_taken_as_resolved": "0.95 eV"}, "conduction offset": {"bar": "missed, with a mean error in a change of 0.70 eV, against a bar of 0.35 and 1.42 for predicting no change", "least_change_taken_as_resolved": "0.95 eV"}}}, "warnings": ["Nothing tests how far the two crystals would react in time, or whether this interface could be grown. Other faces, endings or oxygen contents can give very different values."], "caution": "Some of these results are doubtful; see the notes after them.", "substrate": {"formula": "ZnGeP2", "space_group": "I-42d", "lattice_lengths_A": [5.432, 5.432, 10.681], "face": "(100)", "cells_in_the_ending": 1, "outer_planes_before_relaxing": "P₂, Zn₂Ge₂ at 1.4 Å, P₄ at 2.7 Å (the cut goes through a plane of P₄, and leaves it partly filled, with P₂)", "on_the_relaxed_bare_face": "each element's outermost atom lies at a depth of 0.0 Å for P, 1.4 Å for Ge and 1.6 Å for Zn", "hse06_gap_eV": 1.87, "r2scan_rvv10_gap_without_spin_orbit_coupling_eV": 1.39, "spin_orbit_coupling_included": true, "bare_ionisation_energy_eV": 5.61, "bare_electron_affinity_eV": 3.74}, "film": {"formula": "Bi2TeO6", "space_group": "Cmce", "lattice_lengths_A": [5.362, 16.491, 5.373], "face": "(010)", "cells_in_the_ending": 1, "outer_planes_before_relaxing": "O₂, Bi₂ at 1.3 Å, O₂ at 2.3 Å (the cut goes through a plane of O₄, and leaves it partly filled, with O₂)", "on_the_relaxed_bare_face": "each element's outermost atom lies at a depth of 0.0 Å for O, 1.0 Å for Bi and 4.1 Å for Te", "note": "The lattice lengths are the unstrained crystal's, and the bare levels the strained film's.", "hse06_gap_eV": 2.97, "r2scan_rvv10_gap_without_spin_orbit_coupling_eV": 2.15, "spin_orbit_coupling_included": true, "bare_ionisation_energy_eV": 8.14, "bare_electron_affinity_eV": 5.17}, "fit": "2 cells of Bi₂TeO₆(010) on 1 of ZnGeP₂(100), with [001] along [010], in 58.0 Å² and 180 atoms; the film is strained by +1.1% and −0.4% in the plane and +0.0% along its normal", "values": {"valence_offset_eV": -1.46, "conduction_offset_eV": -0.36, "work_of_separation_J_per_m2": 1.93, "shortest_distance_across_A": 1.53, "interface_dipole_eV": 1.07, "alignment": "staggered (type II), with the lower conduction edge in Bi₂TeO₆ and the higher valence edge in ZnGeP₂"}, "standard_errors": {}, "definitions": {"valence_offset_eV": "The film's valence edge less the substrate's.", "conduction_offset_eV": "The film's conduction edge less the substrate's.", "work_of_separation_J_per_m2": "The energy to part the interface into two relaxed slabs, with the film still strained.", "shortest_distance_across_A": "The shortest distance between an atom of the substrate and one of the film.", "interface_dipole_eV": "How far joining raises the film's levels against the substrate's, from where a common vacuum level puts them."}, "search": ["the learned potential PET-MAD, with D3's dispersion, relaxed 64 placings of 2 pairs of endings, and has a work of separation of 1.93 J/m² for this one", "ZnGeP₂ ends, before relaxing and in one cell of its face, in P₂, Zn₂Ge₂ at 1.4 Å, P₄ at 2.7 Å (the cut goes through a plane of P₄, and leaves it partly filled, with P₂)", "Bi₂TeO₆ ends, before relaxing and in one cell of its face, in O₂, Bi₂ at 1.3 Å, O₂ at 2.3 Å (the cut goes through a plane of O₄, and leaves it partly filled, with O₂)"], "other_endings": ["in the same DFT with ZnGeP₂ ending in ZnGe, P₄ at 1.4 Å, Zn₂Ge₂ at 2.7 Å (the cut goes through a plane of Zn₂Ge₂, and leaves it partly filled, with ZnGe), which ranks 0.52 J/m² behind: valence offset −2.40 eV, conduction offset −1.31 eV, dipole +0.81 eV and work of separation 1.51 J/m², with a bare ionisation energy of 4.92 eV for ZnGeP₂ and O–Ge nearest across (its joined cell's furthest atom, of Bi, moved 1.84 Å; less sure, for a field in a slab and a rearranged joined cell)"], "bonding": "shortest distance across 1.53 Å (O–P, the film's atom first); contacts within 1.17 times their covalent radii and 0.7 Å of both atoms' shortest: O–P 5.2 per nm² at 1.53–1.64 Å, O–Zn 1.7 per nm² at 1.92 Å", "structure": {"cell_A": [[5.432, 0.0, 0.0], [0.0, 10.681, 0.0], [0.0, 0.0, 64.0]], "symbols": "P P Zn Zn Ge Ge P P P P Zn Zn Ge Ge P P P P Zn Zn Ge Ge P P P P Zn Zn Ge Ge P P P P Zn Zn Ge Ge P P P P Zn Zn Ge Ge P P P P Zn Zn Ge Ge P P P P Zn Zn Ge Ge P P P P Zn Zn Ge Ge P P O O Bi Bi O O O O Te Te O O O O Bi Bi O O O O Bi Bi O O O O Te Te O O O O Bi Bi O O O O Bi Bi O O O O Te Te O O O O Bi Bi O O O O Bi Bi O O O O Te Te O O O O Bi Bi O O O O Bi Bi O O O O Te Te O O O O Bi Bi O O O O Bi Bi O O O O Te Te O O O O Bi Bi O O", "substrate_atoms": 72, "positions_from_the_learned_potential_A": [[0.94, 2.16, 6.96], [4.78, 3.75, 7.06], [2.17, 7.3, 8.69], [0.29, 0.52, 8.49], [2.77, 2.9, 8.38], [0.44, 5.46, 8.43], [1.47, 4.04, 9.93], [4.15, 6.57, 9.66], [3.93, 1.32, 9.68], [1.31, 9.34, 9.6], [5.41, 2.62, 11.05], [2.79, 5.4, 11.2], [5.35, 8.05, 11.01], [2.68, 10.64, 11.06], [4.05, 9.35, 12.41], [1.36, 1.3, 12.43], [1.3, 6.75, 12.43], [4.11, 3.99, 12.48], [2.72, 8.01, 13.79], [0.0, 0.0, 13.79], [2.72, 2.67, 13.79], [0.0, 5.34, 13.79], [1.36, 4.01, 15.13], [4.1, 6.68, 15.15], [4.05, 1.34, 15.15], [1.36, 9.35, 15.17], [0.0, 2.67, 16.51], [2.72, 5.34, 16.51], [0.0, 8.01, 16.51], [2.72, 0.0, 16.51], [4.07, 9.35, 17.84], [1.38, 1.34, 17.87], [1.34, 6.68, 17.87], [4.07, 4.01, 17.89], [2.72, 8.01, 19.23], [0.0, 0.0, 19.23], [2.72, 2.67, 19.23], [0.0, 5.34, 19.23], [1.36, 4.01, 20.56], [4.1, 6.68, 20.58], [4.05, 1.34, 20.58], [1.36, 9.35, 20.61], [0.0, 2.67, 21.94], [2.72, 5.34, 21.94], [0.0, 8.01, 21.94], [2.72, 0.0, 21.94], [4.07, 9.35, 23.28], [1.38, 1.34, 23.3], [1.34, 6.68, 23.3], [4.07, 4.01, 23.32], [2.72, 8.01, 24.66], [0.0, 0.0, 24.66], [2.72, 2.67, 24.66], [0.0, 5.34, 24.66], [1.36, 4.0, 25.96], [4.13, 6.72, 26.02], [4.03, 1.3, 26.03], [1.36, 9.35, 26.04], [0.03, 2.64, 27.31], [2.69, 5.37, 27.3], [0.07, 8.03, 27.42], [2.71, 10.61, 27.43], [4.09, 9.29, 28.84], [1.38, 1.33, 28.72], [1.33, 6.63, 28.74], [4.13, 4.07, 28.58], [3.0, 7.55, 30.14], [5.08, 0.42, 29.98], [2.73, 2.83, 29.86], [5.04, 5.67, 30.04], [1.24, 4.22, 31.07], [3.73, 1.56, 31.58], [5.29, 5.43, 57.04], [4.53, 8.1, 57.03], [0.51, 7.07, 55.98], [3.87, 9.74, 55.98], [4.13, 6.68, 54.71], [0.26, 4.04, 54.71], [1.96, 5.69, 53.39], [2.43, 8.36, 53.44], [3.56, 6.81, 52.9], [0.84, 4.13, 52.91], [5.14, 7.92, 52.44], [4.7, 5.26, 52.4], [3.12, 6.9, 51.08], [1.27, 4.11, 51.08], [0.91, 6.83, 50.05], [3.49, 4.15, 50.05], [2.2, 8.17, 48.77], [2.2, 5.49, 48.79], [4.91, 8.16, 48.76], [4.91, 5.5, 48.75], [0.77, 9.5, 47.49], [3.62, 6.83, 47.48], [3.98, 4.08, 46.45], [0.41, 6.89, 46.45], [2.14, 8.21, 45.06], [2.24, 5.53, 45.14], [3.55, 4.16, 44.65], [0.84, 6.82, 44.64], [4.96, 5.44, 44.22], [4.87, 8.12, 44.16], [3.12, 4.23, 42.84], [1.27, 6.78, 42.84], [0.91, 4.16, 41.81], [3.49, 6.82, 41.81], [2.2, 5.5, 40.53], [2.2, 8.16, 40.54], [4.91, 5.48, 40.51], [4.91, 8.17, 40.5], [0.77, 6.83, 39.24], [3.62, 9.5, 39.23], [3.98, 6.75, 38.21], [0.41, 4.22, 38.21], [1.84, 5.97, 36.78], [2.5, 8.51, 36.9], [3.51, 6.91, 36.38], [0.81, 9.5, 36.39], [5.1, 7.86, 35.87], [4.35, 5.34, 35.65], [2.9, 7.4, 34.5], [1.45, 9.79, 33.89], [1.32, 6.62, 33.25], [3.74, 3.89, 33.96], [2.57, 7.94, 31.96], [2.25, 5.24, 31.69], [5.29, 0.09, 57.04], [4.53, 2.76, 57.03], [0.51, 1.72, 55.98], [3.87, 4.4, 55.98], [4.13, 1.34, 54.71], [0.26, 9.38, 54.71], [1.96, 0.35, 53.39], [2.43, 3.02, 53.44], [3.56, 1.47, 52.9], [0.84, 9.47, 52.91], [5.14, 2.58, 52.44], [4.7, 10.6, 52.4], [3.12, 1.56, 51.08], [1.27, 9.45, 51.08], [0.91, 1.49, 50.05], [3.49, 9.49, 50.05], [2.2, 2.83, 48.77], [2.2, 0.15, 48.79], [4.91, 2.81, 48.76], [4.91, 0.16, 48.75], [0.77, 4.16, 47.49], [3.62, 1.49, 47.48], [3.98, 9.42, 46.45], [0.41, 1.55, 46.45], [2.14, 2.87, 45.06], [2.24, 0.19, 45.14], [3.55, 9.5, 44.65], [0.84, 1.48, 44.64], [4.96, 0.1, 44.22], [4.87, 2.78, 44.16], [3.12, 9.57, 42.84], [1.27, 1.43, 42.84], [0.91, 9.5, 41.81], [3.49, 1.48, 41.81], [2.2, 0.16, 40.53], [2.2, 2.82, 40.54], [4.91, 0.14, 40.51], [4.91, 2.83, 40.5], [0.77, 1.49, 39.24], [3.62, 4.16, 39.23], [3.98, 1.41, 38.21], [0.41, 9.56, 38.21], [1.72, 0.75, 36.71], [2.68, 3.29, 36.87], [3.42, 1.52, 36.38], [0.98, 4.25, 36.41], [4.85, 2.51, 35.5], [4.16, 10.62, 35.62], [2.58, 2.05, 34.51], [1.86, 4.83, 34.27], [0.9, 1.17, 33.52], [3.39, 9.32, 33.39], [0.64, 3.25, 32.09], [2.49, 0.57, 31.96]], "relaxed_positions_A": [[0.94, 2.16, 6.96], [4.78, 3.75, 7.06], [2.17, 7.3, 8.69], [0.29, 0.52, 8.49], [2.77, 2.9, 8.38], [0.44, 5.46, 8.43], [1.47, 4.04, 9.93], [4.15, 6.57, 9.66], [3.93, 1.32, 9.68], [1.31, 9.34, 9.6], [5.41, 2.62, 11.05], [2.79, 5.4, 11.2], [5.35, 8.05, 11.01], [2.68, 10.64, 11.06], [4.05, 9.35, 12.41], [1.36, 1.3, 12.43], [1.3, 6.75, 12.43], [4.11, 3.99, 12.48], [2.72, 8.01, 13.79], [0.0, 0.0, 13.79], [2.72, 2.67, 13.79], [0.0, 5.34, 13.79], [1.36, 4.01, 15.13], [4.1, 6.68, 15.15], [4.05, 1.34, 15.15], [1.36, 9.35, 15.17], [0.0, 2.67, 16.51], [2.72, 5.34, 16.51], [0.0, 8.01, 16.51], [2.72, 0.0, 16.51], [4.07, 9.35, 17.84], [1.38, 1.34, 17.87], [1.34, 6.68, 17.87], [4.07, 4.01, 17.89], [2.72, 8.01, 19.23], [0.0, 0.0, 19.23], [2.72, 2.67, 19.23], [0.0, 5.34, 19.23], [1.36, 4.01, 20.56], [4.1, 6.68, 20.58], [4.05, 1.34, 20.58], [1.36, 9.35, 20.61], [0.0, 2.67, 21.94], [2.72, 5.34, 21.94], [0.0, 8.01, 21.94], [2.72, 0.0, 21.94], [4.07, 9.35, 23.28], [1.38, 1.34, 23.3], [1.34, 6.68, 23.3], [4.07, 4.01, 23.32], [2.72, 8.01, 24.66], [0.0, 0.0, 24.66], [2.72, 2.67, 24.66], [0.0, 5.34, 24.66], [1.36, 4.01, 25.96], [4.13, 6.73, 26.03], [4.03, 1.29, 26.03], [1.36, 9.34, 26.04], [0.02, 2.65, 27.3], [2.69, 5.38, 27.3], [0.07, 8.03, 27.43], [2.7, 10.61, 27.42], [4.08, 9.28, 28.84], [1.36, 1.33, 28.71], [1.33, 6.62, 28.76], [4.13, 4.07, 28.57], [2.98, 7.57, 30.15], [5.06, 0.43, 29.95], [2.74, 2.81, 29.83], [5.04, 5.64, 30.07], [1.27, 4.19, 31.07], [3.74, 1.58, 31.56], [5.28, 5.44, 57.06], [4.51, 8.11, 57.05], [0.49, 7.08, 56.0], [3.85, 9.75, 56.0], [4.11, 6.69, 54.73], [0.24, 4.05, 54.73], [1.94, 5.7, 53.41], [2.42, 8.37, 53.46], [3.54, 6.82, 52.92], [0.82, 4.14, 52.93], [5.12, 7.93, 52.46], [4.68, 5.27, 52.42], [3.11, 6.91, 51.1], [1.26, 4.12, 51.1], [0.9, 6.84, 50.07], [3.47, 4.16, 50.07], [2.18, 8.18, 48.79], [2.19, 5.5, 48.8], [4.89, 8.17, 48.77], [4.89, 5.51, 48.77], [0.75, 9.51, 47.5], [3.61, 6.84, 47.49], [3.97, 4.09, 46.47], [0.39, 6.9, 46.47], [2.13, 8.22, 45.08], [2.22, 5.54, 45.16], [3.53, 4.17, 44.66], [0.82, 6.83, 44.66], [4.94, 5.45, 44.24], [4.85, 8.13, 44.18], [3.11, 4.24, 42.85], [1.26, 6.79, 42.86], [0.9, 4.17, 41.82], [3.47, 6.83, 41.83], [2.18, 5.51, 40.55], [2.19, 8.17, 40.56], [4.89, 5.5, 40.53], [4.89, 8.18, 40.52], [0.75, 6.84, 39.26], [3.61, 9.51, 39.25], [3.97, 6.76, 38.23], [0.39, 4.23, 38.23], [1.83, 5.97, 36.8], [2.46, 8.49, 36.96], [3.49, 6.93, 36.41], [0.8, 9.5, 36.42], [5.06, 7.88, 35.91], [4.32, 5.36, 35.69], [2.87, 7.44, 34.56], [1.45, 9.79, 33.86], [1.35, 6.61, 33.23], [3.76, 3.89, 33.99], [2.65, 7.91, 32.01], [2.27, 5.23, 31.67], [5.28, 0.1, 57.06], [4.51, 2.77, 57.05], [0.49, 1.74, 56.0], [3.85, 4.41, 56.0], [4.11, 1.35, 54.73], [0.24, 9.39, 54.73], [1.94, 0.36, 53.41], [2.42, 3.03, 53.46], [3.54, 1.48, 52.92], [0.82, 9.48, 52.93], [5.12, 2.59, 52.46], [4.68, 10.61, 52.42], [3.11, 1.57, 51.1], [1.26, 9.46, 51.1], [0.9, 1.5, 50.07], [3.47, 9.5, 50.07], [2.18, 2.84, 48.79], [2.19, 0.16, 48.8], [4.89, 2.83, 48.77], [4.89, 0.17, 48.77], [0.75, 4.17, 47.5], [3.61, 1.5, 47.49], [3.97, 9.43, 46.47], [0.39, 1.56, 46.47], [2.13, 2.88, 45.08], [2.22, 0.2, 45.16], [3.53, 9.51, 44.66], [0.82, 1.49, 44.66], [4.94, 0.11, 44.24], [4.85, 2.79, 44.18], [3.11, 9.58, 42.85], [1.26, 1.45, 42.86], [0.9, 9.51, 41.82], [3.47, 1.49, 41.83], [2.18, 0.17, 40.55], [2.19, 2.83, 40.56], [4.89, 0.16, 40.53], [4.89, 2.84, 40.52], [0.75, 1.5, 39.26], [3.61, 4.17, 39.25], [3.97, 1.42, 38.23], [0.39, 9.57, 38.23], [1.7, 0.75, 36.75], [2.62, 3.27, 36.93], [3.4, 1.52, 36.41], [0.97, 4.25, 36.45], [4.81, 2.54, 35.58], [4.12, 10.63, 35.65], [2.58, 2.07, 34.54], [1.9, 4.85, 34.26], [0.94, 1.17, 33.51], [3.41, 9.31, 33.46], [0.71, 3.23, 32.11], [2.5, 0.58, 31.98]], "largest_force_eV_per_A": 0.065}, "notes_on_the_results": {"known_limit": "Our DFT code often warns that a k-mesh, which is shifted off Γ, lacks the crystal's symmetry. For 107 bulk crystals with that warning, the HSE06 gaps were within 0.1 eV of VASP's. Its effect on the slabs is untested. ", "warnings": ["ZnGeP₂'s bare levels, and so the dipole, are those of its partly filled plane, and may be far from a real surface's. So may the line-up, where the crystals hardly bond.", "Bi₂TeO₆'s bare levels, and so the dipole, are those of its partly filled plane, and may be far from a real surface's. So may the line-up, where the crystals hardly bond.", "The joined cell has rearranged, moving an atom of O in Bi₂TeO₆ by 1.5 Å, and another search could end elsewhere.", "The crystals have begun to react or mix, and the values include that. These atoms have lost at least half of their shortest bonds to their own crystal, and are bonded to the other: 2 O of Bi₂TeO₆ (from Bi to P)."]}, "run_times": ["structure search with the learned potential PET-MAD and D3 (180 atoms): 826 s on 16 vCPUs (AMD EPYC).", "r²SCAN+rVV10 potentials and edges of a bulk crystal in our DFT code, 2 runs (8 to 18 atoms): 5 to 8 s each on 16 vCPUs (AMD EPYC).", "HSE06 band edges of a bulk crystal in our DFT code, 2 runs (8 to 18 atoms): 21 to 26 s each on 16 vCPUs (AMD EPYC, Intel Xeon).", "r²SCAN+rVV10 relaxation of a slab in our DFT code, 5 runs (72 to 180 atoms): 60 to 834 s each on 16 vCPUs (AMD EPYC).", "r²SCAN+rVV10 single point of a slab in our DFT code, 5 runs (72 to 180 atoms): 26 to 324 s each on 16 vCPUs (AMD EPYC)."]}